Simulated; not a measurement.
{"material": "Cmcm BaPd(010) on Pnma BiCuS₂(001)", "family": "metals on semiconductors and insulators", "design": {"substrate": "BiCuS2", "film": "BaPd", "fit": 1}, "method": "One abrupt interface between two stoichiometric slabs in vacuum, at 0 K, with the film strained to the substrate. Indices are on the axes of each space group's standard setting. Each crystal was relaxed beforehand in r²SCAN+rVV10 in VASP. The learned potential PET-MAD ranked its faces and endings, and with D3 chose the arrangement, and but for magnetic metals and some other magnets set the film's thinning and inner displacements and each slab's far face, which DFT holds as they are. r²SCAN+rVV10 in our DFT code (PAW, 480 eV, dipole correction) relaxed up to 6 Å on each side of the interface, and the same atoms of each slab alone, for up to three pairs of endings. The values are those of the pair with the highest work of separation less the cost of its two cuts, which is the potential's less what the bare slabs gain in DFT. Band edges are those of the unstrained bulk crystals in HSE06, plus any spin–orbit shift, lined up by the atoms' potentials in each slab's middle, and followed to the interface along any field there. The spin–orbit shifts of BiCuS₂ are HSE06's own, on that build. They're how far the whole zone's edges move, against the mean potential, when the coupling is turned on.", "check_against_measurements": {"summary": "The barriers were compared with published measurements on 249 pairs, whatever face was measured and with a pair's two barriers related by its measured gap, and were 0.45 eV off for electrons and 0.53 for holes (root mean square), with the largest misses on wide gaps. Their differences between two substrates under one metal beat predicting none, though for electrons only narrowly without the gaps of over 5 eV, but those between two metals on one substrate didn't: they were 0.44 eV off against 0.38, though 70% of those measured at 0.2 eV or more had the right sign. The works were compared with those of 62 pairs, mostly from liquid drops on ceramics or glass and then raised by 28% (the median by which the solid metals' calculated surface energies exceed their liquids' measured surface tensions), and were 0.76 J/m² too high on average, most of all on nitrides, SiC and diamond, and their differences were worse than predicting none (1.04 against 0.54 J/m²). The dipole is unchecked. Where two metals' barriers were calculated to differ by 0.65 eV or more, the measured difference was typically a third of that, so a ranking of metals is the calculation's, and may not hold in real contacts. The 25 electron barriers that were calculated at 0.6 eV or less, with 1.5 eV or more for holes, were 0.5 eV too low on average. About a fifth of the library was added after this comparison: most of its magnets, ordered alloys and semimetals, every crystal of over 24 atoms, and those with Pr, Nd or a noble gas. Eleven electron barriers with those metals, seven of them Cr's, were then 0.77 eV off, or 0.43 without Cr on BN, which was 2.2 eV too low. Three more were stopped unfinished.", "properties": {"electron barrier": {"bar": "missed, with an error in a change of substrate of 0.63 eV, against a bar of 0.40 and 1.31 for predicting no change", "least_change_taken_as_resolved": "0.65 eV"}, "hole barrier": {"bar": "missed, with an error in a change of substrate of 0.80 eV, against a bar of 0.40 and 1.71 for predicting no change", "least_change_taken_as_resolved": "0.8 eV"}}, "failed": {"a barrier's change between two metals on one substrate": "an error of 0.44 eV, against a bar of 0.40 and 0.38 for predicting no change", "work of separation": "an error in a change of 1.04 J/m², against a bar of 0.45 and 0.54 for predicting no change"}}, "known_limit": "Against measurements of liquid metals on crystals with a gap, this method's works of separation did worse than predicting no change. They are those of ideal, clean faces, and can be many times the measured ones, above all on diamond, SiC and nitrides.", "warnings": ["Nothing tests how far the two crystals would react in time, or whether this interface could be grown. Other faces, endings or oxygen contents can give very different values."], "caution": "Some of these results are doubtful; see the notes after them.", "substrate": {"formula": "BiCuS2", "space_group": "Pnma", "lattice_lengths_A": [6.179, 3.892, 14.384], "face": "(001)", "cells_in_the_ending": 1, "outer_planes_before_relaxing": "CuS, S at 1.2 Å, Bi at 1.7 Å", "on_the_relaxed_bare_face": "each element's outermost atom lies at a depth of 0.0 Å for S, 0.7 Å for Cu and 1.7 Å for Bi", "hse06_gap_eV": 1.08, "r2scan_rvv10_gap_without_spin_orbit_coupling_eV": 0.73, "spin_orbit_coupling_included": true, "bare_ionisation_energy_eV": 6.0, "bare_electron_affinity_eV": 4.92}, "film": {"formula": "BaPd", "space_group": "Cmcm", "lattice_lengths_A": [4.395, 11.812, 4.611], "face": "(010)", "cells_in_the_ending": 1, "outer_planes_before_relaxing": "Ba, Pd at 0.8 Å, Pd at 2.5 Å", "on_the_relaxed_bare_face": "each element's outermost atom lies at a depth of 0.0 Å for Ba and 1.0 Å for Pd", "note": "The lattice lengths are the unstrained crystal's, and the bare levels the strained film's.", "bare_work_function_eV": 2.14}, "fit": "6 cells of BaPd(010) on 5 of BiCuS₂(001), with [10-2] along [120], in 120.2 Å² and 208 atoms; the film is strained by +1.8% and −2.9% in the plane and +1.0% along its normal", "values": {"electron_barrier_eV": 0.08, "hole_barrier_eV": 1.0, "work_of_separation_J_per_m2": 1.45, "shortest_distance_across_A": 2.36, "interface_dipole_eV": -2.86}, "standard_errors": {}, "definitions": {"electron_barrier_eV": "The substrate's conduction edge less the Fermi level.", "hole_barrier_eV": "The Fermi level less the substrate's valence edge.", "work_of_separation_J_per_m2": "The energy to part the interface into two relaxed slabs, with the film still strained.", "shortest_distance_across_A": "The shortest distance between an atom of the substrate and one of the film.", "interface_dipole_eV": "How far joining raises the film's levels against the substrate's, from where a common vacuum level puts them."}, "search": ["the learned potential PET-MAD, with D3's dispersion, relaxed 32 placings, and has a work of separation of 1.54 J/m² for this one", "BiCuS₂ ends, before relaxing and in one cell of its face, in CuS, S at 1.2 Å, Bi at 1.7 Å", "BaPd ends, before relaxing and in one cell of its face, in Ba, Pd at 0.8 Å, Pd at 2.5 Å"], "other_endings": [], "bonding": "shortest distance across 2.36 Å (Pd–S, the film's atom first); contacts within 1.17 times their covalent radii and 0.7 Å of both atoms' shortest: Pd–S 3.3 per nm² at 2.36–2.44 Å, Ba–S 8.3 per nm² at 2.98–3.50 Å, Ba–Cu 6.7 per nm² at 3.18–3.72 Å", "structure": {"cell_A": [[-7.784, 6.179, 0.0], [-3.892, -12.357, 0.0], [0.0, 0.0, 51.84]], "symbols": "S Cu S Bi Bi S Cu S S Cu S Bi Bi S Cu S S Cu S Bi Bi S Cu S S Cu S Bi Bi S Cu S S Cu S Bi Bi S Cu S S Cu S Bi Bi S Cu S S Cu S Bi Bi S Cu S S Cu S Bi Bi S Cu S S Cu S Bi Bi S Cu S S Cu S Bi Bi S Cu S S Cu S Bi Bi S Cu S S Cu S Bi Bi S Cu S S Cu S Bi Bi S Cu S S Cu S Bi Bi S Cu S S Cu S Bi Bi S Cu S S Cu S Bi Bi S Cu S S Cu S Bi Bi S Cu S S Cu S Bi Bi S Cu S S Cu S Bi Bi S Cu S S Cu S Bi Bi S Cu S Ba Pd Pd Ba Ba Pd Pd Ba Ba Pd Pd Ba Ba Pd Pd Ba Ba Pd Pd Ba Ba Pd Pd Ba Ba Pd Pd Ba Ba Pd Pd Ba Ba Pd Pd Ba Ba Pd Pd Ba Ba Pd Pd Ba Ba Pd Pd Ba", "substrate_atoms": 160, "positions_from_the_learned_potential_A": [[-4.86, -0.84, 6.66], [-4.86, -4.92, 7.36], [-6.81, -3.93, 7.84], [-6.81, -1.41, 8.36], [-4.87, -4.71, 10.34], [-4.86, -2.2, 10.82], [-6.81, -1.52, 11.88], [-6.81, -5.42, 11.99], [-6.81, -2.34, 14.01], [-6.81, -4.61, 14.12], [-4.86, -5.32, 15.17], [-4.86, -1.66, 15.71], [-6.81, -4.52, 17.49], [-6.81, -0.85, 18.02], [-4.86, -1.57, 19.07], [-4.86, -3.84, 19.18], [-4.86, -0.75, 21.2], [-4.86, -4.66, 21.31], [-6.81, -3.94, 22.37], [-6.81, -1.43, 22.9], [-4.86, -4.75, 24.68], [-4.86, -2.24, 25.21], [-6.81, -1.52, 26.26], [-6.81, -5.42, 26.38], [-6.81, -2.34, 28.39], [-6.81, -4.61, 28.51], [-4.84, -5.27, 29.58], [-4.89, -1.59, 29.98], [-8.34, -4.32, 32.1], [-6.98, -0.52, 32.43], [-4.97, -1.54, 32.8], [-5.49, -3.73, 32.82], [-8.76, -7.02, 6.66], [-4.86, 1.26, 7.36], [-6.81, 2.24, 7.84], [-6.81, 4.76, 8.36], [-4.87, 1.47, 10.34], [-8.76, -8.37, 10.82], [-6.81, 4.66, 11.88], [-6.81, 0.75, 11.99], [-6.81, 3.84, 14.01], [-6.81, 1.57, 14.12], [-4.86, 0.85, 15.17], [-8.76, -7.84, 15.71], [-6.81, 1.66, 17.49], [-6.81, 5.32, 18.02], [-8.76, -7.75, 19.07], [-4.86, 2.34, 19.18], [-8.76, -6.93, 21.2], [-4.86, 1.52, 21.31], [-6.81, 2.24, 22.37], [-6.81, 4.75, 22.9], [-4.86, 1.43, 24.68], [-8.76, -8.41, 25.21], [-6.81, 4.66, 26.26], [-6.81, 0.75, 26.38], [-6.81, 3.84, 28.39], [-6.81, 1.57, 28.51], [-4.85, 0.87, 29.44], [-8.72, -7.87, 30.06], [-7.09, 1.97, 31.61], [-7.0, 5.03, 33.21], [-8.8, -8.0, 33.71], [-4.99, 2.11, 33.52], [-0.97, -0.84, 6.66], [-8.75, 1.26, 7.36], [-2.92, -3.93, 7.84], [-2.92, -1.41, 8.36], [-8.76, 1.47, 10.34], [-0.97, -2.2, 10.82], [-2.92, -1.52, 11.88], [-2.92, -5.42, 11.99], [-2.92, -2.34, 14.01], [-2.92, -4.61, 14.12], [-8.76, 0.85, 15.17], [-0.97, -1.66, 15.71], [-2.92, -4.52, 17.49], [-2.92, -0.85, 18.02], [-0.97, -1.57, 19.07], [-8.76, 2.34, 19.18], [-0.97, -0.75, 21.2], [-8.76, 1.52, 21.31], [-2.92, -3.94, 22.37], [-2.92, -1.43, 22.9], [-8.76, 1.43, 24.68], [-0.97, -2.24, 25.21], [-2.92, -1.52, 26.26], [-2.92, -5.42, 26.38], [-2.92, -2.34, 28.39], [-2.92, -4.61, 28.51], [-8.76, 0.98, 29.59], [-1.02, -1.58, 30.02], [-3.21, -4.58, 31.99], [-2.84, -0.89, 32.93], [-1.18, -2.55, 32.79], [-2.0, -4.2, 34.62], [-4.86, -7.02, 6.66], [-4.86, -11.1, 7.36], [-2.92, 2.24, 7.84], [-6.81, -7.59, 8.36], [-4.87, -10.89, 10.34], [-4.86, -8.37, 10.82], [-6.81, -7.7, 11.88], [-2.92, 0.75, 11.99], [-6.81, -8.51, 14.01], [-2.92, 1.57, 14.12], [-4.86, -11.5, 15.17], [-4.86, -7.84, 15.71], [-2.92, 1.66, 17.49], [-6.81, -7.03, 18.02], [-4.86, -7.75, 19.07], [-4.86, -10.02, 19.18], [-4.86, -6.93, 21.2], [-4.86, -10.84, 21.31], [-2.92, 2.24, 22.37], [-6.81, -7.61, 22.9], [-4.86, -10.93, 24.68], [-4.86, -8.41, 25.21], [-6.81, -7.7, 26.26], [-2.92, 0.75, 26.38], [-6.81, -8.51, 28.39], [-2.92, 1.57, 28.51], [-4.84, -11.39, 29.6], [-4.88, -7.8, 30.06], [-2.87, 1.81, 31.89], [-6.7, -7.18, 34.38], [-5.33, -8.34, 32.94], [-4.11, -10.5, 35.2], [-8.76, -0.84, 6.66], [-8.75, -4.92, 7.36], [-10.7, -3.93, 7.84], [-2.92, -7.59, 8.36], [-8.76, -4.71, 10.34], [-8.76, -2.2, 10.82], [-2.92, -7.7, 11.88], [-10.7, -5.42, 11.99], [-2.92, -8.51, 14.01], [-10.7, -4.61, 14.12], [-8.76, -5.32, 15.17], [-8.76, -1.66, 15.71], [-10.7, -4.52, 17.49], [-2.92, -7.03, 18.02], [-8.76, -1.57, 19.07], [-8.76, -3.84, 19.18], [-8.76, -0.75, 21.2], [-8.76, -4.66, 21.31], [-10.7, -3.94, 22.37], [-2.92, -7.61, 22.9], [-8.76, -4.75, 24.68], [-8.76, -2.24, 25.21], [-2.92, -7.7, 26.26], [-10.7, -5.42, 26.38], [-2.92, -8.51, 28.39], [-10.7, -4.61, 28.51], [-8.75, -5.32, 29.54], [-8.75, -1.67, 30.1], [-3.65, -10.87, 32.56], [-3.22, -7.24, 32.59], [-8.86, -1.64, 33.05], [-8.17, -2.59, 34.99], [-6.11, -6.58, 45.18], [-5.14, -3.49, 44.2], [-4.16, -5.55, 42.67], [-7.09, -4.53, 41.83], [-4.18, -5.54, 39.25], [-7.01, -4.66, 38.48], [-6.22, -6.63, 36.74], [-9.07, -5.51, 35.68], [-4.16, -0.4, 45.18], [-7.09, -9.67, 44.2], [-2.21, 0.63, 42.67], [-5.14, 1.65, 41.83], [-2.3, 0.55, 39.35], [-5.18, 1.65, 38.4], [-4.17, -0.5, 37.13], [-7.05, 0.52, 35.44], [-6.11, 3.72, 45.18], [-9.03, -5.55, 44.2], [-8.05, -7.61, 42.67], [-10.98, -6.59, 41.83], [-8.08, -7.61, 39.19], [-10.93, -6.69, 38.56], [-6.11, 3.73, 36.94], [-1.23, -1.29, 35.73], [-4.16, -10.7, 45.18], [-3.19, -7.61, 44.2], [-10.0, -3.49, 42.67], [-5.14, -8.65, 41.83], [-9.96, -3.47, 39.36], [-5.22, -8.4, 38.6], [-4.18, -10.62, 37.57], [-7.05, -9.84, 35.9], [-8.06, -2.46, 45.18], [-7.09, 0.62, 44.2], [-6.1, -1.43, 42.67], [-9.03, -0.41, 41.83], [-6.08, -1.41, 39.27], [-9.07, -0.31, 38.63], [-8.08, -2.44, 37.36], [-3.24, -7.53, 35.7], [-2.22, -4.52, 45.18], [-1.25, -1.43, 44.2], [-8.05, 2.69, 42.67], [-3.19, -2.47, 41.83], [-8.02, 2.67, 39.19], [-3.14, -2.56, 38.52], [-2.14, -4.57, 36.96], [-5.12, -3.52, 35.77]], "relaxed_positions_A": [[-4.86, -0.84, 6.66], [-4.86, -4.92, 7.36], [-6.81, -3.93, 7.84], [-6.81, -1.41, 8.36], [-4.87, -4.71, 10.34], [-4.86, -2.2, 10.82], [-6.81, -1.52, 11.88], [-6.81, -5.42, 11.99], [-6.81, -2.34, 14.01], [-6.81, -4.61, 14.12], [-4.86, -5.32, 15.17], [-4.86, -1.66, 15.71], [-6.81, -4.52, 17.49], [-6.81, -0.85, 18.02], [-4.86, -1.57, 19.07], [-4.86, -3.84, 19.18], [-4.86, -0.75, 21.2], [-4.86, -4.66, 21.31], [-6.81, -3.94, 22.37], [-6.81, -1.43, 22.9], [-4.86, -4.75, 24.68], [-4.86, -2.24, 25.21], [-6.81, -1.52, 26.26], [-6.81, -5.42, 26.38], [-6.81, -2.34, 28.39], [-6.81, -4.61, 28.51], [-4.84, -5.22, 29.61], [-4.89, -1.6, 30.0], [-8.28, -4.34, 32.18], [-6.98, -0.53, 32.41], [-4.98, -1.55, 32.82], [-5.42, -3.75, 32.84], [-8.76, -7.02, 6.66], [-4.86, 1.26, 7.36], [-6.81, 2.24, 7.84], [-6.81, 4.76, 8.36], [-4.87, 1.47, 10.34], [-8.76, -8.37, 10.82], [-6.81, 4.66, 11.88], [-6.81, 0.75, 11.99], [-6.81, 3.84, 14.01], [-6.81, 1.57, 14.12], [-4.86, 0.85, 15.17], [-8.76, -7.84, 15.71], [-6.81, 1.66, 17.49], [-6.81, 5.32, 18.02], [-8.76, -7.75, 19.07], [-4.86, 2.34, 19.18], [-8.76, -6.93, 21.2], [-4.86, 1.52, 21.31], [-6.81, 2.24, 22.37], [-6.81, 4.75, 22.9], [-4.86, 1.43, 24.68], [-8.76, -8.41, 25.21], [-6.81, 4.66, 26.26], [-6.81, 0.75, 26.38], [-6.81, 3.84, 28.39], [-6.81, 1.57, 28.51], [-4.85, 0.84, 29.41], [-8.73, -7.85, 30.06], [-7.11, 2.01, 31.64], [-6.93, 5.03, 33.23], [-8.7, -8.0, 33.75], [-5.02, 2.13, 33.59], [-0.97, -0.84, 6.66], [-8.75, 1.26, 7.36], [-2.92, -3.93, 7.84], [-2.92, -1.41, 8.36], [-8.76, 1.47, 10.34], [-0.97, -2.2, 10.82], [-2.92, -1.52, 11.88], [-2.92, -5.42, 11.99], [-2.92, -2.34, 14.01], [-2.92, -4.61, 14.12], [-8.76, 0.85, 15.17], [-0.97, -1.66, 15.71], [-2.92, -4.52, 17.49], [-2.92, -0.85, 18.02], [-0.97, -1.57, 19.07], [-8.76, 2.34, 19.18], [-0.97, -0.75, 21.2], [-8.76, 1.52, 21.31], [-2.92, -3.94, 22.37], [-2.92, -1.43, 22.9], [-8.76, 1.43, 24.68], [-0.97, -2.24, 25.21], [-2.92, -1.52, 26.26], [-2.92, -5.42, 26.38], [-2.92, -2.34, 28.39], [-2.92, -4.61, 28.51], [-8.77, 1.01, 29.61], [-1.01, -1.53, 29.98], [-3.09, -4.63, 32.19], [-2.86, -0.92, 33.0], [-1.16, -2.42, 32.63], [-2.16, -4.45, 34.85], [-4.86, -7.02, 6.66], [-4.86, -11.1, 7.36], [-2.92, 2.24, 7.84], [-6.81, -7.59, 8.36], [-4.87, -10.89, 10.34], [-4.86, -8.37, 10.82], [-6.81, -7.7, 11.88], [-2.92, 0.75, 11.99], [-6.81, -8.51, 14.01], [-2.92, 1.57, 14.12], [-4.86, -11.5, 15.17], [-4.86, -7.84, 15.71], [-2.92, 1.66, 17.49], [-6.81, -7.03, 18.02], [-4.86, -7.75, 19.07], [-4.86, -10.02, 19.18], [-4.86, -6.93, 21.2], [-4.86, -10.84, 21.31], [-2.92, 2.24, 22.37], [-6.81, -7.61, 22.9], [-4.86, -10.93, 24.68], [-4.86, -8.41, 25.21], [-6.81, -7.7, 26.26], [-2.92, 0.75, 26.38], [-6.81, -8.51, 28.39], [-2.92, 1.57, 28.51], [-4.84, -11.35, 29.6], [-4.86, -7.74, 30.06], [-2.91, 1.83, 31.93], [-6.66, -7.17, 34.5], [-5.38, -8.38, 33.01], [-4.16, -10.53, 35.18], [-8.76, -0.84, 6.66], [-8.75, -4.92, 7.36], [-10.7, -3.93, 7.84], [-2.92, -7.59, 8.36], [-8.76, -4.71, 10.34], [-8.76, -2.2, 10.82], [-2.92, -7.7, 11.88], [-10.7, -5.42, 11.99], [-2.92, -8.51, 14.01], [-10.7, -4.61, 14.12], [-8.76, -5.32, 15.17], [-8.76, -1.66, 15.71], [-10.7, -4.52, 17.49], [-2.92, -7.03, 18.02], [-8.76, -1.57, 19.07], [-8.76, -3.84, 19.18], [-8.76, -0.75, 21.2], [-8.76, -4.66, 21.31], [-10.7, -3.94, 22.37], [-2.92, -7.61, 22.9], [-8.76, -4.75, 24.68], [-8.76, -2.24, 25.21], [-2.92, -7.7, 26.26], [-10.7, -5.42, 26.38], [-2.92, -8.51, 28.39], [-10.7, -4.61, 28.51], [-8.76, -5.28, 29.62], [-8.75, -1.61, 30.08], [-3.65, -10.93, 32.59], [-3.25, -7.37, 32.56], [-8.86, -1.73, 33.01], [-8.18, -2.62, 34.99], [-6.13, -6.62, 45.31], [-5.16, -3.53, 44.32], [-4.18, -5.59, 42.8], [-7.11, -4.57, 41.96], [-4.22, -5.61, 39.38], [-7.05, -4.66, 38.54], [-6.26, -6.66, 36.85], [-9.12, -5.53, 35.72], [-4.18, -0.44, 45.31], [-7.11, -9.71, 44.32], [-2.23, 0.59, 42.8], [-5.16, 1.61, 41.96], [-2.33, 0.51, 39.42], [-5.18, 1.6, 38.44], [-4.2, -0.54, 37.12], [-7.09, 0.47, 35.43], [-6.13, 3.68, 45.31], [-9.05, -5.59, 44.32], [-8.07, -7.65, 42.8], [-11.0, -6.63, 41.96], [-8.13, -7.64, 39.28], [-11.0, -6.73, 38.56], [-6.13, 3.68, 36.99], [-1.26, -1.42, 35.73], [-4.18, -10.74, 45.31], [-3.21, -7.65, 44.32], [-10.02, -3.53, 42.8], [-5.16, -8.69, 41.96], [-10.0, -3.5, 39.47], [-5.24, -8.49, 38.61], [-4.19, -10.67, 37.54], [-7.05, -9.89, 35.93], [-8.08, -2.5, 45.31], [-7.11, 0.59, 44.32], [-6.12, -1.47, 42.8], [-9.05, -0.45, 41.96], [-6.08, -1.44, 39.35], [-9.04, -0.4, 38.72], [-8.13, -2.48, 37.35], [-3.28, -7.54, 35.69], [-2.24, -4.56, 45.31], [-1.27, -1.47, 44.32], [-8.07, 2.65, 42.8], [-3.21, -2.51, 41.96], [-8.0, 2.64, 39.31], [-3.18, -2.53, 38.59], [-2.22, -4.62, 37.21], [-5.19, -3.6, 35.81]], "largest_force_eV_per_A": 0.067}, "notes_on_the_results": {"warnings": ["The joined cell has rearranged, moving an atom of S in BiCuS₂ by 2.1 Å, and another search could end elsewhere.", "The crystals have begun to react or mix, and the values include that. These atoms have lost at least half of their shortest bonds to their own crystal, and are bonded to the other: 2 S of BiCuS₂ (from Cu to Pd).", "The comparison with measurements had no search of the whole zone, and took every spin–orbit shift from r²SCAN, so it doesn't test how the edges of BiCuS₂ are found here."]}, "run_times": ["structure search with the learned potential PET-MAD and D3 (208 atoms): 544 s on 16 vCPUs (AMD EPYC).", "r²SCAN+rVV10 potentials and edges of a bulk crystal in our DFT code (16 atoms): 9 s on 16 vCPUs (AMD EPYC).", "HSE06 band edges of a bulk crystal in our DFT code (16 atoms): 8 s on 60 vCPUs (AMD EPYC).", "r²SCAN+rVV10 relaxation of a slab in our DFT code, 2 runs (48 to 208 atoms): 122 to 13,939 s each on 16 vCPUs (Intel Xeon).", "r²SCAN+rVV10 single point of a slab in our DFT code (208 atoms): 4,762 s on 60 vCPUs (Intel Xeon).", "r²SCAN+rVV10 relaxation of a slab in our DFT code (160 atoms): 158 s on 16 vCPUs (Intel Xeon).", "r²SCAN+rVV10 single point of a slab in our DFT code (160 atoms): 203 s on 60 vCPUs (Intel Xeon).", "r²SCAN+rVV10 single point of a slab in our DFT code (48 atoms): 174 s on 16 vCPUs (AMD EPYC).", "HSE06 band edges of BiCuS₂, at listed points and over the zone, in our DFT code (16 atoms): 25 s on 16 vCPUs (AMD EPYC).", "HSE06 band edges of BiCuS₂ over the zone, without and with spin–orbit coupling, each started from r²SCAN, in our DFT code (16 atoms): 782 s on 16 vCPUs (Intel Xeon)."]}